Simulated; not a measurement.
{"formula": "ScRu6Ge6", "space_group": "P6/mmm", "property": "orbital make-up of the electronic states", "method": {"name": "r²SCAN, with Löwdin's projections of the states", "program": "our DFT code", "known_error": "In our tests on 61 crystals, our DFT code and VASP agreed within 0.05 eV on a centre and 1 point on a share nine times in ten, but another choice of orbitals often changes a share by 10 to 60% of itself, and typically moves a centre by 0.1 eV, or by 0.3 for an early metal's d and 0.7 for a metal's p."}, "notes": ["Our DFT code projects the states on free atoms' orbitals, made orthogonal by Löwdin's method, and our own script averages over energy, so counts and shares are approximate.", "A shell's centre is the mean energy of the middle 80% of its filled states, over all its element's atoms, and its marks are the means around their 10% and 90% points. Its count includes its share of the bonds, so a formally empty shell has one too.", "Energies are from the Fermi level, and states are counted down to −12 eV, or −17 for Sc 3d, Ge 4s and Ge 4p. A shell may have gaps between its marks, so its centre is a mean and needn't be a level. Weight in a distant band can pull a mark far out, and the centre too.", "Densities of states are of both spins, and are converged to about 5%, except beside narrow peaks and in dips. Those at the Fermi level are averaged over about 0.1 eV, so beside a steep edge they take in its tail.", "The rest of the states lies in shells that aren't named, such as most elements' outer s, or in no orbital, as between the atoms. Most metals' empty p shells aren't projected on, so their neighbours' counts and shares take in part of that weight.", "The d shell of Sc is wide enough to take in part of the neighbours' states, so its weight in the filled states and at the Fermi level can be too high.", "The remaining notes are on the crystal's structure and ground state.", "r²SCAN can give a metal moments that are too large, or that the real one lacks, and can choose the wrong order."], "caution": "The crystal's structure or ground state is in some doubt; see the notes after the results.", "values": {"filled_shells": {"Sc 3d": {"electrons_per_atom": 1.8, "centre_eV": -2.52, "lower_mark_eV": -6.8, "upper_mark_eV": -0.5}, "Ru 4d": {"electrons_per_atom": 7.4, "centre_eV": -2.66, "lower_mark_eV": -5.6, "upper_mark_eV": -0.5}, "Ge 4s": {"electrons_per_atom": 1.4, "centre_eV": -9.3, "lower_mark_eV": -11.2, "upper_mark_eV": -4.8}, "Ge 4p": {"electrons_per_atom": 2.6, "centre_eV": -3.96, "lower_mark_eV": -7.1, "upper_mark_eV": -1.6}}, "states_at_the_fermi_level_per_eV_per_atom": 0.47, "mean_states_per_eV_per_atom_in_ranges_from_the_fermi_level": {"−1.5 to 0 eV": 0.82, "−0.3 to 0 eV": 0.66, "0 to 0.3 eV": 0.6, "0 to 1.5 eV": 0.51}, "shares_at_the_fermi_level_percent": {"Ru 4d": 70, "Ge 4p": 15, "Sc 3d": 9, "Ge 4s": 2, "the rest": 4}, "states_at_the_fermi_level_per_eV_per_atom_of_its_element": {"Sc 3d": 0.53, "Ru 4d": 0.72, "Ge 4s": 0.025, "Ge 4p": 0.15}}, "structure": {"cell": {"a": 5.433, "c": 7.858}, "sites": [["Sc", "1a", 0, 0, 0], ["Ru", "6i", 0.5, 0, 0.2497], ["Ge", "2c", "1/3", "2/3", 0], ["Ge", "2d", "1/3", "2/3", 0.5], ["Ge", "2e", 0, 0, 0.3425]], "relaxed_in": "r²SCAN", "starting_structure": "a guess, made by putting other elements into another crystal's structure, and relaxing or resizing it with learned potentials"}, "ground_state": {"method": "r²SCAN", "program": "our DFT code", "energy_above_hull_meV_per_atom": 169, "magnetic_order": "antiferromagnetic", "kind_of_order_is_decided_in_this_method": false}, "notes_on_the_results": {"notes": ["Within 1.5 eV of the Fermi level the density of states, per eV and atom and averaged over about 0.1 eV, is highest (1.16) at −0.70 eV. It stays above half of that from −1.48 to −0.12 eV. Within 1.5 eV of the Fermi level it is lowest (0.37) at +1.10 eV.", "The remaining notes are on the crystal's structure and ground state.", "The magnetic order is undecided, since the lowest states are too close to rank with confidence.", "The ground state leaves out spin–orbit coupling, which is strong on Ru, and can change or remove the moments, and with them the order and any gap."]}, "run_times": {"this_property": ["Our DFT code, r²SCAN single point with density of states (26 atoms, 192 k-points, 980-point k-mesh for the density of states, spin-polarised): 1.7 min on 16 vCPUs (Intel Xeon)."]}}